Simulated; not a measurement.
{"formula": "Sr6Ag3Ge5", "space_group": "Cm", "property": "orbital make-up of the electronic states", "method": {"name": "r²SCAN, with Löwdin's projections of the states", "program": "our DFT code", "known_error": "In our tests on 61 crystals, our DFT code and VASP agreed within 0.05 eV on a centre and 1 point on a share nine times in ten, but another choice of orbitals often changes a share by 10 to 60% of itself, and typically moves a centre by 0.1 eV, or by 0.3 for an early metal's d and 0.7 for a metal's p."}, "notes": ["Our DFT code projects the states on free atoms' orbitals, made orthogonal by Löwdin's method, and our own script averages over energy, so counts and shares are approximate.", "A shell's centre is the mean energy of the middle 80% of its filled states, over all its element's atoms, and its marks are the means around their 10% and 90% points. Its count includes its share of the bonds, so a formally empty shell has one too.", "Energies are from the Fermi level, and states are counted down to −12 eV, or −17 for Ge 4s and Ge 4p. A shell may have gaps between its marks, so its centre is a mean and needn't be a level. Weight in a distant band can pull a mark far out, and the centre too.", "Densities of states are of both spins, and are converged to about 5%, except beside narrow peaks and in dips. Those at the Fermi level are averaged over about 0.1 eV, so beside a steep edge they take in its tail.", "The rest of the states lies in shells that aren't named, such as most elements' outer s, or in no orbital, as between the atoms. Most metals' empty p shells aren't projected on, so their neighbours' counts and shares take in part of that weight.", "The empty d shell of Sr is projected on for the shares, and not for the counts.", "The d shell of Sr is wide enough to take in part of the neighbours' states, so its weight at the Fermi level can be too high."], "values": {"filled_shells": {"Ag 4d": {"electrons_per_atom": 9.9, "centre_eV": -4.88, "lower_mark_eV": -5.4, "upper_mark_eV": -4.2}, "Ge 4s": {"electrons_per_atom": 1.6, "centre_eV": -8.09, "lower_mark_eV": -10.0, "upper_mark_eV": -4.4}, "Ge 4p": {"electrons_per_atom": 3.7, "centre_eV": -1.86, "lower_mark_eV": -4.7, "upper_mark_eV": -0.5}}, "states_at_the_fermi_level_per_eV_per_atom": 0.42, "mean_states_per_eV_per_atom_in_ranges_from_the_fermi_level": {"−1.5 to 0 eV": 0.54, "−0.3 to 0 eV": 0.32, "0 to 0.3 eV": 0.31, "0 to 1.5 eV": 0.41}, "shares_at_the_fermi_level_percent": {"Sr 4d": 38, "Ge 4p": 37, "Ag 4d": 3, "Ge 4s": 1, "the rest": 20}, "states_at_the_fermi_level_per_eV_per_atom_of_its_element": {"Sr 4d": 0.37, "Ag 4d": 0.056, "Ge 4s": 0.016, "Ge 4p": 0.43}}, "structure": {"cell": {"a": 11.358, "b": 4.753, "c": 15.043, "beta": 110.63}, "sites": [["Sr", "2a", 0, 0, 0], ["Sr", "2a", 0.0606, 0, 0.5387], ["Sr", "2a", 0.144, 0, 0.3044], ["Sr", "2a", 0.2048, 0, 0.8467], ["Sr", "2a", 0.3462, 0, 0.1517], ["Sr", "2a", 0.8591, 0, 0.6957], ["Ag", "2a", 0.3657, 0, 0.5291], ["Ag", "2a", 0.7218, 0, 0.464], ["Ag", "2a", 0.8553, 0, 0.312], ["Ge", "2a", 0.4648, 0, 0.3821], ["Ge", "2a", 0.5019, 0, 0.8493], ["Ge", "2a", 0.566, 0, 0.6999], ["Ge", "2a", 0.6381, 0, 0.148], ["Ge", "2a", 0.7047, 0, 0.9987]], "relaxed_in": "r²SCAN", "starting_structure": "a guess, made by putting other elements into another crystal's structure, and relaxing or resizing it with learned potentials"}, "ground_state": {"method": "r²SCAN", "program": "our DFT code", "energy_above_hull_meV_per_atom": 5, "magnetic_order": "none"}, "notes_on_the_results": {"notes": ["Within 1.5 eV of the Fermi level the density of states, per eV and atom and averaged over about 0.1 eV, is highest (0.78) at −0.85 eV. It stays above half of that from −2.93 to −0.33 eV, which reaches beyond those 1.5 eV. Within 1.5 eV of the Fermi level it is lowest (0.20) at +0.40 eV."]}, "run_times": {"this_property": ["Our DFT code, r²SCAN single point with density of states, 2 runs (14 atoms, 8×8×8 k-mesh, 15×15×15 k-mesh for the density of states): 8.3 to 9.0 min each on 16 vCPUs (AMD EPYC).", "Of these, the runs added for the analysis of the shells (methods run: r²SCAN) used 2.2 vCPU-hours.", "Of these, the runs added for the analysis of the Fermi level (methods run: r²SCAN) used 2.4 vCPU-hours.", "A calculation may also rest on runs that weren't added for it."]}}